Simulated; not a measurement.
{"property": "local vibrational modes of a defect", "host": "wurtzite GaN", "formula": "GaN", "defect": "Si on a site of Ga paired with an interstitial H", "symbol": "Si_Ga–H_i", "charge": "0", "space_group_of_the_host": "P6_3mc", "series": ["Local modes of an interstitial H paired with another defect, in wurtzite GaN", "Local modes of Si_Ga–H_i in wurtzite GaN, by charge", "Local modes of Si_Ga–H_i(0) across hosts"], "method": "Every value is calculated by DFT, and not measured, in the plane-wave PAW program VASP 6.6.1, and is in the meta-GGA r²SCAN unless it's under another method's name. The cell has 72 sites, on the lattice of r²SCAN in our DFT code, with one mean-value k-point, a cutoff of 500 eV and the PAW files Ga_d_GW, H_GW, N_GW_new and Si. Each run began with a rough one in PBEsol. The form and spin that it starts from were the lowest at this charge in HSE06, in a search of many sites, shapes and spins in our DFT code, on an earlier build, in which this charge is stable for some Fermi levels. That leaves out states whose carrier spreads into the host's bands. Such a search misses a lower form in about 4% of cases. r²SCAN relaxed that start, and moved each light atom (H#1 and Si#2) by ±0.02 Å along three axes. The other force constants began as the perfect supercell's in r²SCAN, with guessed springs for new bonds. Those that a local mode needs were then calculated, by further moves along it, until at least 95% of it lay along calculated moves. That analysis is by our own code. To compare methods, the screened hybrid HSE06 and the GGAs PBEsol and RPBE were each set to relax the defect in that cell, and to move it there along the highest of those modes, up to three (only the highest of a degenerate set), allowing for a small change in their shape. All keep that one lattice. Each method's own would change its values. There is no dispersion term, spin–orbit coupling, temperature or zero-point expansion of the lattice.", "lab_check": "For modes of H, r²SCAN passed a check against 43 measured lines, mostly stretches, in Si, Ge, III–V and II–VI compounds and oxides. Taking the anharmonic fundamental where one is given, it was 3.3% off on average and 12% at worst, and its changes between defects in one host were 15% off, with the right sign in all 61 that were over 3%. Ten of those stretches have only a harmonic value, which was 5% too high on average. With the same anharmonic shifts, HSE06 was about 4% off (mostly too high), PBEsol 6% (mostly too low) and RPBE 3%. For modes of heavier atoms, r²SCAN passed a check against 45 measured lines in semiconductors, with none in an oxide. It found no mode for one. Its harmonic values of the rest were 2.0% off on average and 9% at worst, and its changes between defects in one host were 8% off, with the right sign in 269 of the 270 that were over 3%. HSE06 was about 2% off, and PBEsol and RPBE 3 to 4% too low. Over both H and heavier atoms, 45 isotope shifts were 4.6% off. Most of the measured lines were read in abstracts, reviews and tables, and no mode in a gap of the host's bands was among them.", "known_error": "In 95 defects in oxides, nitrides and other crystals with wide gaps, a cell of about twice this size changed local modes by 0.5% on average and 2.6% at most, but for one that relaxed otherwise. A 2×2×2 k-mesh changed those of about 120 defects by 0.2% on average and 3% at most. Harder PAW files at 950 eV changed 115 defects' modes by 0.5% on average and 7% at most. Moving every atom changed three defects' by at most 0.2%. A mode near a band's edge can count as local in one cell and not in another, and one can be missed if it's weakly localised, above all in a gap, or if it lies mostly on a displaced neighbour. Under 1,000 cm⁻¹ HSE06's values, which come from its forces, are now and then rough. ", "definitions": "A local mode here lies outside the perfect crystal's phonon bands (over 1% above their top, or in a gap and 2.5% clear of them), and has at least 30% of its kinetic energy on the light atoms and their neighbours. The defect's other atoms may have modes of their own, which are given apart, and only where they were calculated and lie over 2% above the bands. The point group is that of the atoms within about 3 Å of the defect, to 0.05 Å. Modes that it makes degenerate are given as one, at their mean, since the cell's shape and its k-points can split them, and can lower the point group too. Wavenumbers are harmonic unless they're called anharmonic, and are for each element's commonest isotope. Whether a mode shows in infrared absorption or Raman scattering isn't calculated. A light atom's force constants and own wavenumbers are with every other atom held, along its three principal axes, and aren't lines of a spectrum. Its quartiles are those of the wavenumbers among which its kinetic energy along that axis is shared once all atoms move. Inside the host's bands these are rough, since they rest mostly on the perfect crystal's force constants, and are no sharp lines. A small v is a vacancy.", "structure_in_r²SCAN": {"shape": "One H lies between the sites, with 1 Si at 1.59 Å, 2 Ga at 1.93 to 1.94 Å and 3 N at 2.16 to 2.23 Å. One Si lies on a 4-fold site of Ga, with 1 H at 1.59 Å and 4 N at 1.82 to 1.94 Å. Those two atoms are 1.59 Å apart.", "point_group": "Cs", "atoms_Å": {"H#1": "0.000 0.000 0.000", "Si#2": "0.001 1.481 -0.576", "N#3": "-1.552 0.899 -1.320", "N#4": "1.557 0.899 -1.319", "N#5": "-0.002 1.783 1.223", "Ga#6": "-1.520 -1.004 -0.635", "N#7": "0.003 3.311 -1.206", "Ga#8": "1.532 -1.001 -0.639", "N#9": "-1.623 -1.058 1.330", "N#10": "1.620 -1.050 1.325", "N#11": "0.013 -2.013 -1.331", "Ga#12": "-3.187 1.739 -0.659", "Ga#13": "3.190 1.745 -0.664"}, "largest_force_left_eV/Å": 0.01}, "electrons_in_r²SCAN": {"net_spin_μB": 0, "least_gap_within_one_spin_at_the_k_point_eV": 3.0, "energies_of_other_net_spins_above_it_unrelaxed_eV": {"2 μB": 3.18}}, "top_of_the_host's_phonon_bands_in_r²SCAN": "742 cm⁻¹, from the force constants of a perfect cell of 156 sites. Those lack the long-range field of the longest longitudinal optical waves, which may lie higher, or in a gap. Without that field a gap among the optical bands can also close, and a mode in it then isn't listed.", "local_modes": [{"r²SCAN_wavenumber_cm⁻¹": 1764, "degeneracy": 1, "lies": "138% above the host's phonon bands", "motion": "It mainly stretches Si#2–H#1.", "shares_of_its_kinetic_energy": {"H#1": 0.97}, "moves_for_a_longest_of_1": {"H#1": "0.01 -0.95 0.30"}, "changes_of_bonds_with_those_moves": {"H#1–Si#2": 1.01, "H#1–Ga#6": -0.38, "H#1–Ga#8": -0.4}, "direction_of_H#1's_move": "72° from the c axis", "isotopes_in_r²SCAN": [{"change": "D in place of H at H#1", "wavenumber_cm⁻¹": 1266, "shift_cm⁻¹": -498.1, "ratio_of_H's_to_D's": 1.393}], "by_method_cm⁻¹": {"r²SCAN": 1764, "HSE06": 1764, "PBEsol": 1701, "RPBE": 1734}, "methods'_range_as_%_of_their_mean": 3.6}, {"r²SCAN_wavenumber_cm⁻¹": 1468, "degeneracy": 1, "lies": "98% above the host's phonon bands", "shares_of_its_kinetic_energy": {"H#1": 0.95}, "moves_for_a_longest_of_1": {"H#1": "1.00 0.02 0.02"}, "changes_of_bonds_with_those_moves": {"H#1–Ga#6": 0.81, "H#1–Ga#8": -0.77}, "direction_of_H#1's_move": "89° from the c axis", "isotopes_in_r²SCAN": [{"change": "D in place of H at H#1", "wavenumber_cm⁻¹": 1066, "shift_cm⁻¹": -401.9, "ratio_of_H's_to_D's": 1.377}], "by_method_cm⁻¹": {"r²SCAN": 1468, "HSE06": 1474, "PBEsol": 1403, "RPBE": 1433}, "methods'_range_as_%_of_their_mean": 5.0}, {"r²SCAN_wavenumber_cm⁻¹": 1347, "degeneracy": 1, "lies": "82% above the host's phonon bands", "shares_of_its_kinetic_energy": {"H#1": 0.94, "N#5": 0.03}, "moves_for_a_longest_of_1": {"H#1": "-0.03 0.30 0.95"}, "changes_of_bonds_with_those_moves": {"H#1–Ga#6": 0.45, "H#1–Ga#8": 0.49}, "direction_of_H#1's_move": "17° from the c axis", "isotopes_in_r²SCAN": [{"change": "D in place of H at H#1", "wavenumber_cm⁻¹": 987, "shift_cm⁻¹": -360.8, "ratio_of_H's_to_D's": 1.366}, {"change": "¹⁵N in place of ¹⁴N at N#5", "wavenumber_cm⁻¹": 1346, "shift_cm⁻¹": -1.3}], "by_method_cm⁻¹": {"r²SCAN": 1347, "HSE06": 1347, "PBEsol": 1283, "RPBE": 1313}, "methods'_range_as_%_of_their_mean": 4.8}, {"r²SCAN_wavenumber_cm⁻¹": 764, "degeneracy": 1, "lies": "3% above the host's phonon bands, but so near them that the longest longitudinal optical waves, which the cell lacks, may reach it", "shares_of_its_kinetic_energy": {"N#3": 0.32, "Si#2": 0.2, "N#5": 0.08, "N#4": 0.04, "N#10": 0.03}, "moves_for_a_longest_of_1": {"H#1": "-0.31 -0.09 -0.30", "Si#2": "0.42 0.11 0.35", "N#3": "-0.80 -0.06 -0.59", "N#4": "-0.31 -0.07 -0.14", "N#5": "-0.15 -0.29 -0.39", "N#7": "-0.16 -0.02 -0.16", "N#9": "-0.09 -0.02 -0.09", "N#10": "0.17 -0.19 0.11", "N#11": "-0.09 0.08 -0.07"}, "changes_of_bonds_with_those_moves": {"H#1–Ga#6": -0.4, "Si#2–N#3": 1.49, "Si#2–N#4": -0.37, "Si#2–N#5": -0.79}, "direction_of_Si#2's_move": "52° from the c axis", "isotopes_in_r²SCAN": [{"change": "³⁰Si in place of ²⁸Si at Si#2", "wavenumber_cm⁻¹": 759, "shift_cm⁻¹": -4.9}, {"change": "¹⁵N in place of ¹⁴N at N#3", "wavenumber_cm⁻¹": 758, "shift_cm⁻¹": -5.7}]}, {"r²SCAN_wavenumber_cm⁻¹": 760, "degeneracy": 1, "lies": "2% above the host's phonon bands, but so near them that the longest longitudinal optical waves, which the cell lacks, may reach it", "shares_of_its_kinetic_energy": {"N#4": 0.27, "Si#2": 0.2, "N#5": 0.14, "N#3": 0.04}, "moves_for_a_longest_of_1": {"H#1": "0.31 -0.13 -0.39", "Si#2": "-0.42 0.14 0.42", "N#3": "0.32 -0.08 -0.18", "N#4": "0.77 -0.07 -0.64", "N#5": "0.14 -0.42 -0.55", "N#7": "0.16 -0.05 -0.20", "N#9": "-0.09 -0.16 0.05", "N#10": "0.05 -0.02 -0.13", "N#11": "0.12 0.16 -0.04"}, "changes_of_bonds_with_those_moves": {"H#1–Ga#8": -0.45, "Si#2–N#3": -0.31, "Si#2–N#4": 1.52, "Si#2–N#5": -1.05}, "direction_of_Si#2's_move": "46° from the c axis", "isotopes_in_r²SCAN": [{"change": "³⁰Si in place of ²⁸Si at Si#2", "wavenumber_cm⁻¹": 755, "shift_cm⁻¹": -5.0}, {"change": "¹⁵N in place of ¹⁴N at N#4", "wavenumber_cm⁻¹": 756, "shift_cm⁻¹": -3.6}]}, {"r²SCAN_wavenumber_cm⁻¹": 752, "degeneracy": 1, "lies": "1% above the host's phonon bands, but so near them that the longest longitudinal optical waves, which the cell lacks, may reach it", "motion": "It's mostly a motion of other atoms, with under a tenth of its kinetic energy on H#1 and Si#2.", "shares_of_its_kinetic_energy": {"N#5": 0.25, "N#4": 0.19, "N#3": 0.14, "N#10": 0.1, "N#11": 0.1, "N#9": 0.09}, "moves_for_a_longest_of_1": {"H#1": "0.05 0.23 0.13", "Si#2": "-0.05 -0.18 0.00", "N#3": "-0.61 0.19 -0.37", "N#4": "0.74 0.19 -0.41", "N#5": "0.02 0.77 0.64", "N#7": "0.01 0.18 0.00", "N#9": "-0.47 -0.24 0.29", "N#10": "0.51 -0.24 0.29", "N#11": "-0.01 -0.50 -0.37", "Ga#12": "0.04 -0.03 -0.01", "Ga#13": "-0.05 -0.02 -0.01"}, "changes_of_bonds_with_those_moves": {"H#1–Si#2": -0.34, "H#1–Ga#6": 0.16, "Si#2–N#3": 0.51, "Si#2–N#4": 0.72, "Si#2–N#5": 0.79, "Si#2–N#7": 0.34}}, {"r²SCAN_wavenumber_cm⁻¹": 508, "degeneracy": 1, "lies": "in the gap between the host's phonon bands, from 342 to 538 cm⁻¹", "shares_of_its_kinetic_energy": {"N#7": 0.36, "N#4": 0.29, "Si#2": 0.11, "N#5": 0.02}, "moves_for_a_longest_of_1": {"H#1": "0.33 -0.13 0.03", "Si#2": "0.05 -0.37 0.08", "N#3": "0.17 0.02 0.09", "N#4": "-0.18 0.84 -0.24", "N#5": "0.05 0.08 -0.24", "N#7": "-0.28 0.92 -0.28", "Ga#8": "0.01 -0.08 0.03", "N#9": "0.08 0.06 -0.10", "N#10": "0.06 0.03 -0.04", "N#11": "-0.07 0.12 0.00"}, "changes_of_bonds_with_those_moves": {"H#1–Si#2": -0.24, "H#1–Ga#6": 0.17, "H#1–Ga#8": -0.28, "Si#2–N#3": -0.23, "Si#2–N#4": -0.45, "Si#2–N#5": -0.24, "Si#2–N#7": 1.34}, "isotopes_in_r²SCAN": [{"change": "³⁰Si in place of ²⁸Si at Si#2", "wavenumber_cm⁻¹": 506, "shift_cm⁻¹": -1.3}]}, {"r²SCAN_wavenumber_cm⁻¹": 505, "degeneracy": 1, "lies": "in the gap between the host's phonon bands, from 342 to 538 cm⁻¹", "motion": "It's mostly a motion of other atoms, with under a tenth of its kinetic energy on H#1 and Si#2.", "shares_of_its_kinetic_energy": {"N#3": 0.44, "N#7": 0.2, "N#4": 0.14, "Si#2": 0.05}, "moves_for_a_longest_of_1": {"H#1": "-0.57 -0.09 -0.01", "Si#2": "-0.10 -0.20 0.04", "N#3": "0.06 0.95 -0.32", "N#4": "-0.09 -0.51 0.24", "N#5": "-0.10 0.01 -0.11", "Ga#6": "-0.01 -0.09 0.02", "N#7": "0.51 0.42 -0.11", "Ga#8": "-0.02 0.07 0.00", "N#9": "-0.09 0.01 0.00", "N#10": "-0.12 0.03 -0.04", "Ga#12": "0.02 -0.05 0.00"}, "changes_of_bonds_with_those_moves": {"H#1–Si#2": -0.12, "H#1–Ga#6": -0.45, "H#1–Ga#8": 0.35, "Si#2–N#3": -0.36, "Si#2–N#5": -0.11, "Si#2–N#7": 0.63}, "isotopes_in_r²SCAN": [{"change": "³⁰Si in place of ²⁸Si at Si#2", "wavenumber_cm⁻¹": 504, "shift_cm⁻¹": -1.2}, {"change": "¹⁵N in place of ¹⁴N at N#3", "wavenumber_cm⁻¹": 497, "shift_cm⁻¹": -8.2}]}, {"r²SCAN_wavenumber_cm⁻¹": 409, "degeneracy": 1, "lies": "in the gap between the host's phonon bands, from 342 to 538 cm⁻¹", "shares_of_its_kinetic_energy": {"Si#2": 0.47, "N#5": 0.09, "N#4": 0.06, "N#3": 0.05, "N#7": 0.05, "Ga#6": 0.03, "Ga#8": 0.03}, "moves_for_a_longest_of_1": {"H#1": "-0.04 0.33 0.26", "Si#2": "-0.05 0.71 0.71", "N#3": "0.15 0.40 0.21", "N#4": "-0.21 0.39 0.23", "N#5": "-0.02 0.13 0.60", "Ga#6": "-0.05 -0.15 -0.01", "N#7": "0.00 0.29 0.35", "Ga#8": "0.05 -0.16 -0.01"}, "changes_of_bonds_with_those_moves": {"H#1–Si#2": 0.19, "H#1–Ga#6": 0.35, "H#1–Ga#8": 0.41, "Si#2–N#3": 0.13, "Si#2–N#4": 0.16, "Si#2–N#5": -0.2, "Si#2–N#7": -0.28}, "direction_of_Si#2's_move": "45° from the c axis", "isotopes_in_r²SCAN": [{"change": "³⁰Si in place of ²⁸Si at Si#2", "wavenumber_cm⁻¹": 403, "shift_cm⁻¹": -6.6}]}, {"r²SCAN_wavenumber_cm⁻¹": 402, "degeneracy": 1, "lies": "in the gap between the host's phonon bands, from 342 to 538 cm⁻¹", "shares_of_its_kinetic_energy": {"Si#2": 0.44, "N#3": 0.1, "N#4": 0.09, "Ga#12": 0.07, "Ga#13": 0.07, "N#7": 0.04, "N#5": 0.03}, "moves_for_a_longest_of_1": {"H#1": "0.67 0.01 0.04", "Si#2": "1.00 0.01 0.06", "N#3": "0.61 0.16 0.22", "N#4": "0.58 -0.14 -0.18", "N#5": "0.35 0.01 0.05", "Ga#6": "-0.01 -0.10 0.05", "N#7": "0.41 0.02 0.02", "Ga#8": "-0.02 0.09 -0.05", "N#9": "0.07 0.05 -0.02", "N#10": "0.07 -0.05 0.03", "Ga#12": "-0.24 0.07 0.03", "Ga#13": "-0.24 -0.05 -0.02"}, "changes_of_bonds_with_those_moves": {"H#1–Ga#6": 0.59, "H#1–Ga#8": -0.56, "Si#2–N#3": 0.22, "Si#2–N#4": -0.21}, "direction_of_Si#2's_move": "87° from the c axis", "isotopes_in_r²SCAN": [{"change": "³⁰Si in place of ²⁸Si at Si#2", "wavenumber_cm⁻¹": 395, "shift_cm⁻¹": -6.2}]}, {"r²SCAN_wavenumber_cm⁻¹": 393, "degeneracy": 1, "lies": "in the gap between the host's phonon bands, from 342 to 538 cm⁻¹", "shares_of_its_kinetic_energy": {"Si#2": 0.51, "Ga#6": 0.05, "N#5": 0.05, "Ga#8": 0.04, "N#3": 0.04, "N#4": 0.03, "N#7": 0.02}, "moves_for_a_longest_of_1": {"H#1": "-0.01 -0.27 0.63", "Si#2": "-0.04 -0.75 0.66", "N#3": "0.04 -0.31 0.22", "N#4": "-0.08 -0.28 0.22", "N#5": "-0.01 -0.14 0.42", "Ga#6": "0.14 0.15 0.01", "N#7": "-0.03 -0.20 0.22", "Ga#8": "-0.12 0.14 0.01", "N#11": "0.00 0.06 0.03"}, "changes_of_bonds_with_those_moves": {"H#1–Si#2": -0.45, "H#1–Ga#6": -0.13, "H#1–Ga#8": -0.1, "Si#2–N#5": -0.14, "Si#2–N#7": 0.66}, "direction_of_Si#2's_move": "49° from the c axis", "isotopes_in_r²SCAN": [{"change": "³⁰Si in place of ²⁸Si at Si#2", "wavenumber_cm⁻¹": 386, "shift_cm⁻¹": -6.9}]}], "light_atoms_in_r²SCAN": [{"atom": "H#1", "neighbours_Å": {"Si#2": 1.589, "Ga#6": 1.929, "Ga#8": 1.938}, "principal_axes": [{"axis": "-0.01 0.95 -0.30", "force_constant_eV/Å²": 11.3, "own_wavenumber_cm⁻¹": 1743, "quartiles_cm⁻¹": [1760, 1760, 1760]}, {"axis": "1.00 0.02 0.02", "force_constant_eV/Å²": 7.67, "own_wavenumber_cm⁻¹": 1439, "quartiles_cm⁻¹": [1470, 1470, 1470]}, {"axis": "0.03 -0.30 -0.95", "force_constant_eV/Å²": 6.43, "own_wavenumber_cm⁻¹": 1317, "quartiles_cm⁻¹": [1350, 1350, 1350]}], "harmonic_zero_point_energy_saved_by_D_meV": 81}, {"atom": "Si#2", "neighbours_Å": {"H#1": 1.589, "N#3": 1.818, "N#4": 1.82, "N#5": 1.824, "N#7": 1.935}, "principal_axes": [{"axis": "-1.00 -0.03 -0.08", "force_constant_eV/Å²": 28.2, "own_wavenumber_cm⁻¹": 524, "quartiles_cm⁻¹": [400, 400, 660]}, {"axis": "-0.08 0.34 0.94", "force_constant_eV/Å²": 27.4, "own_wavenumber_cm⁻¹": 516, "quartiles_cm⁻¹": [410, 410, 650]}, {"axis": "0.00 -0.94 0.34", "force_constant_eV/Å²": 19.8, "own_wavenumber_cm⁻¹": 438, "quartiles_cm⁻¹": [390, 390, 410]}]}], "bonds_by_method_Å": {"H#1–Si#2": {"r²SCAN": 1.589, "HSE06": 1.593, "PBEsol": 1.61, "RPBE": 1.597}}, "host_crystal": {"primitive_cell_Å": ["3.1839 0.0000 0.0000", "-1.5920 2.7574 0.0000", "0.0000 0.0000 5.1846"], "supercell_matrices": {"72 sites": [[-2, 1, 1], [2, -1, 1], [3, 3, 1]]}}, "run_times": ["r²SCAN relaxation, force constants and local modes, in VASP, in the small cell (73 atoms): 7,223 s on 16 vCPUs (AMD EPYC).", "HSE06 relaxation and displacements, in VASP, in the small cell (73 atoms): 2,137 s on 32 vCPUs (AMD EPYC).", "PBEsol relaxation and displacements, in VASP, in the small cell (73 atoms): 510 s on 16 vCPUs (AMD EPYC).", "RPBE relaxation and displacements, in VASP, in the small cell (73 atoms): 433 s on 16 vCPUs (AMD EPYC).", "r²SCAN single point at another spin, in VASP, in the small cell (73 atoms): 287 s on 16 vCPUs (Intel Xeon)."]}